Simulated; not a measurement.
{"material": "F-43m ScPdSb(110) on I4/mmm La₂O₂Te(103)", "family": "junctions of semiconductors and insulators", "design": {"substrate": "La2O2Te", "film": "ScPdSb", "fit": 1}, "method": "One abrupt interface between two stoichiometric slabs in vacuum, at 0 K, with the film strained to the substrate. Indices are on the axes of each space group's standard setting. Each crystal was relaxed beforehand in r²SCAN+rVV10 in VASP. The learned potential PET-MAD ranked its faces and endings, and with D3 chose the arrangement, and but for magnetic metals and some other magnets set the film's thinning and inner displacements and each slab's far face, which DFT holds as they are. r²SCAN+rVV10 in our DFT code (PAW, 480 eV, dipole correction) relaxed up to 6 Å on each side of the interface, and the same atoms of each slab alone, for up to three pairs of endings. The values are those of the pair with the highest work of separation less the cost of its two cuts, which is the potential's less what the bare slabs gain in DFT. Band edges are those of the unstrained bulk crystals in HSE06, plus any spin–orbit shift from r²SCAN in VASP, lined up by the atoms' potentials in each slab's middle, and followed to the interface along any field there.", "check_against_measurements": {"summary": "The valence offsets were compared with published measurements on 103 pairs, whatever face was measured, and the conduction offsets on 40, many of them derived from measured gaps. They were 0.91 and 0.93 eV off (root mean square). Half of the valence offsets were within 0.38 eV, but 19 missed by over 1 eV, and the worst by 3.9 eV. Sorted afterwards, those with a face that is said to be made neutral by a partly filled plane, or with a warning of a field, did no better than predicting no change, and those with a gap of over 6 eV were about 1.2 eV off. The work and the dipole are unchecked. About a fifth of the library was added after this comparison: most of its magnets, ordered alloys and semimetals, every crystal of over 24 atoms, and those with Pr, Nd or a noble gas.", "properties": {"valence offset": {"bar": "missed, with a mean error in a change of 0.92 eV, against a bar of 0.35 and 1.76 for predicting no change", "least_change_taken_as_resolved": "0.95 eV"}, "conduction offset": {"bar": "missed, with a mean error in a change of 0.70 eV, against a bar of 0.35 and 1.42 for predicting no change", "least_change_taken_as_resolved": "0.95 eV"}}}, "known_limit": "Our DFT code often warns that a k-mesh, which is shifted off Γ, lacks the crystal's symmetry. For 107 bulk crystals with that warning, the HSE06 gaps were within 0.1 eV of VASP's. Its effect on the slabs is untested.", "warnings": ["Nothing tests how far the two crystals would react in time, or whether this interface could be grown. Other faces, endings or oxygen contents can give very different values."], "substrate": {"formula": "La2O2Te", "space_group": "I4/mmm", "lattice_lengths_A": [4.113, 4.113, 13.07], "face": "(103)", "cells_in_the_ending": 1, "outer_planes_before_relaxing": "O, La₂Te at 0.7 Å, O at 1.5 Å, O at 3.0 Å", "on_the_relaxed_bare_face": "each element's outermost atom lies at a depth of 0.0 Å for O, 0.7 Å for Te and 0.7 Å for La", "hse06_gap_eV": 2.62, "r2scan_rvv10_gap_without_spin_orbit_coupling_eV": 2.46, "spin_orbit_coupling_included": true, "bare_ionisation_energy_eV": 4.29, "bare_electron_affinity_eV": 1.67}, "film": {"formula": "ScPdSb", "space_group": "F-43m", "lattice_lengths_A": [6.328, 6.328, 6.328], "face": "(110)", "cells_in_the_ending": 1, "outer_planes_before_relaxing": "ScPdSb, ScPdSb at 2.2 Å", "on_the_relaxed_bare_face": "each element's outermost atom lies at a depth of 0.0 Å for Sb, 0.3 Å for Sc and 0.3 Å for Pd", "note": "The lattice lengths are the unstrained crystal's, and the bare levels the strained film's.", "hse06_gap_eV": 0.4, "r2scan_rvv10_gap_without_spin_orbit_coupling_eV": 0.33, "spin_orbit_coupling_included": true, "bare_ionisation_energy_eV": 3.99, "bare_electron_affinity_eV": 3.59}, "fit": "4 cells of ScPdSb(110) on 3 of La₂O₂Te(103), with [1-11] along [3-3-1], in 110.9 Å² and 225 atoms; the film is strained by +0.4% and −2.5% in the plane and +1.1% along its normal", "values": {"valence_offset_eV": 1.39, "conduction_offset_eV": -0.83, "work_of_separation_J_per_m2": 1.02, "shortest_distance_across_A": 2.01, "interface_dipole_eV": 1.08, "alignment": "straddling (type I), with the lower conduction edge in ScPdSb and the higher valence edge in ScPdSb"}, "standard_errors": {}, "definitions": {"valence_offset_eV": "The film's valence edge less the substrate's.", "conduction_offset_eV": "The film's conduction edge less the substrate's.", "work_of_separation_J_per_m2": "The energy to part the interface into two relaxed slabs, with the film still strained.", "shortest_distance_across_A": "The shortest distance between an atom of the substrate and one of the film.", "interface_dipole_eV": "How far joining raises the film's levels against the substrate's, from where a common vacuum level puts them."}, "search": ["the learned potential PET-MAD, with D3's dispersion, relaxed 32 placings, and has a work of separation of 1.10 J/m² for this one", "La₂O₂Te ends, before relaxing and in one cell of its face, in O, La₂Te at 0.7 Å, O at 1.5 Å, O at 3.0 Å", "ScPdSb ends, before relaxing and in one cell of its face, in ScPdSb, ScPdSb at 2.2 Å"], "other_endings": [], "bonding": "shortest distance across 2.01 Å (Sc–O, the film's atom first); contacts within 1.17 times their covalent radii and 0.7 Å of both atoms' shortest: Sc–O 1.8 per nm² at 2.01–2.02 Å, Sc–Te 1.8 per nm² at 3.06–3.09 Å, Pd–La 4.5 per nm² at 3.12–3.99 Å, Sb–La 2.7 per nm² at 3.14–3.95 Å, Pd–Te 0.9 per nm² at 3.24 Å", "structure": {"cell_A": [[-6.17, -8.987, 0.0], [6.17, -8.987, 0.0], [0.0, 0.0, 56.0]], "symbols": "O La Te La O O La Te La O O La Te La O O La Te La O O La Te La O O La Te La O O La Te La O O La Te La O O La Te La O O La Te La O O La Te La O O La Te La O O La Te La O O La Te La O O La Te La O O La Te La O O La Te La O O La Te La O O La Te La O O La Te La O O La Te La O Sc Pd Sb Sc Pd Sb Sc Pd Sb Sc Pd Sb Sc Pd Sb Sc Pd Sb Sc Pd Sb Sc Pd Sb Sc Pd Sb Sc Pd Sb Sc Pd Sb Sc Pd Sb Sc Pd Sb Sc Pd Sb Sc Pd Sb Sc Pd Sb Sc Pd Sb Sc Pd Sb Sc Pd Sb Sc Pd Sb Sc Pd Sb Sc Pd Sb Sc Pd Sb Sc Pd Sb Sc Pd Sb Sc Pd Sb Sc Pd Sb Sc Pd Sb Sc Pd Sb Sc Pd Sb Sc Pd Sb Sc Pd Sb Sc Pd Sb Sc Pd Sb Sc Pd Sb Sc Pd Sb Sc Pd Sb Sc Pd Sb Sc Pd Sb Sc Pd Sb", "substrate_atoms": 105, "positions_from_the_learned_potential_A": [[0.0, -4.94, 6.97], [-0.0, -7.22, 7.64], [-0.01, -1.06, 7.63], [-2.06, -4.08, 7.67], [-2.06, -6.32, 8.38], [0.0, -7.66, 9.9], [4.11, -9.98, 10.5], [0.0, -3.89, 10.58], [-2.06, -6.81, 10.73], [-0.0, -0.09, 11.36], [4.11, -10.47, 12.84], [-2.06, -3.76, 13.51], [0.0, -6.68, 13.59], [0.0, -0.61, 13.66], [0.0, -2.89, 14.33], [-2.06, -4.3, 15.83], [-2.06, -6.59, 16.5], [4.11, -9.5, 16.58], [0.0, -3.44, 16.65], [0.0, -5.72, 17.32], [-2.06, -7.13, 18.82], [-0.0, -0.42, 19.49], [-2.06, -3.34, 19.57], [0.0, -6.26, 19.64], [-0.0, -8.54, 20.32], [0.01, -0.91, 21.84], [-0.01, -3.18, 22.48], [-2.08, -6.14, 22.63], [4.09, -9.04, 22.61], [4.09, -11.31, 23.35], [-0.07, -3.62, 24.78], [0.07, -6.04, 25.22], [-1.89, -8.94, 25.66], [4.13, -11.81, 25.66], [-1.74, -5.18, 26.47], [-2.06, -13.93, 6.97], [4.11, -7.22, 7.64], [-2.06, -10.05, 7.63], [2.05, -4.08, 7.67], [2.06, -6.32, 8.38], [4.11, -7.66, 9.9], [-4.12, -9.98, 10.5], [-2.06, -12.88, 10.58], [2.06, -6.81, 10.73], [-2.06, -9.07, 11.36], [-4.11, -10.47, 12.84], [2.06, -3.76, 13.51], [4.11, -6.68, 13.59], [-2.06, -9.6, 13.66], [-2.06, -11.88, 14.33], [2.06, -4.3, 15.83], [2.06, -6.59, 16.5], [-4.11, -9.5, 16.58], [-2.06, -12.42, 16.65], [-2.06, -14.7, 17.32], [2.06, -7.13, 18.82], [-2.06, -9.41, 19.49], [2.06, -3.34, 19.57], [4.11, -6.26, 19.64], [4.11, -8.54, 20.32], [-2.07, -9.92, 21.83], [-2.07, -12.17, 22.48], [2.05, -6.14, 22.4], [-4.11, -9.03, 22.64], [-4.13, -11.28, 23.32], [-2.03, -12.63, 24.78], [4.0, -6.0, 25.26], [2.04, -8.88, 25.27], [-4.13, -11.82, 25.65], [2.01, -5.14, 25.58], [2.06, -13.93, 6.97], [-4.12, -7.22, 7.64], [2.05, -10.05, 7.63], [-0.01, -13.07, 7.67], [-0.0, -15.3, 8.38], [-4.11, -7.66, 9.9], [-0.0, -9.98, 10.5], [2.06, -12.88, 10.58], [-0.0, -15.8, 10.73], [2.06, -9.07, 11.36], [0.0, -10.47, 12.84], [-0.0, -12.75, 13.51], [-4.11, -6.68, 13.59], [2.06, -9.6, 13.66], [2.06, -11.88, 14.33], [0.0, -13.29, 15.83], [-0.0, -15.57, 16.5], [-0.0, -9.5, 16.58], [2.06, -12.42, 16.65], [2.06, -14.7, 17.32], [-0.0, -16.12, 18.82], [2.06, -9.41, 19.49], [0.0, -12.33, 19.57], [-4.11, -6.26, 19.64], [-4.11, -8.54, 20.32], [2.07, -9.97, 21.77], [2.08, -12.22, 22.5], [0.02, -15.14, 22.66], [0.02, -9.07, 22.61], [0.04, -11.36, 23.29], [2.1, -12.84, 24.97], [-4.09, -6.02, 25.77], [-0.13, -17.78, 25.88], [0.02, -11.85, 25.6], [-0.32, -14.11, 26.45], [-3.94, -12.01, 48.74], [-2.37, -14.26, 48.76], [-0.8, -12.01, 49.03], [-0.91, -14.26, 46.64], [0.62, -3.02, 46.57], [2.16, -5.27, 46.61], [-4.01, -12.01, 44.35], [-2.46, -14.26, 44.35], [-0.92, -12.01, 44.35], [-0.92, -14.26, 42.09], [0.62, -3.02, 42.09], [2.17, -5.27, 42.09], [-4.01, -12.01, 39.82], [-2.46, -14.26, 39.82], [-0.92, -12.01, 39.82], [-0.92, -14.26, 37.56], [0.62, -3.02, 37.56], [2.17, -5.27, 37.56], [-4.01, -12.01, 35.3], [-2.46, -14.26, 35.3], [-0.92, -12.01, 35.3], [-0.92, -14.26, 33.04], [0.62, -3.03, 33.05], [2.17, -5.28, 33.04], [-4.03, -12.03, 30.77], [-2.45, -14.26, 30.8], [-0.96, -11.99, 30.79], [-0.79, -14.17, 28.4], [0.53, -3.11, 28.55], [2.27, -5.25, 28.46], [-3.94, -7.52, 48.74], [-2.37, -9.77, 48.76], [-0.8, -7.52, 49.03], [-0.91, -9.76, 46.64], [0.62, -16.51, 46.57], [-4.01, -9.77, 46.61], [-4.01, -7.52, 44.35], [-2.46, -9.76, 44.35], [-0.92, -7.52, 44.35], [-0.92, -9.76, 42.09], [0.62, -16.5, 42.09], [-4.0, -9.77, 42.09], [-4.01, -7.52, 39.82], [-2.46, -9.76, 39.82], [-0.92, -7.52, 39.82], [-0.92, -9.76, 37.56], [0.62, -16.5, 37.56], [-4.0, -9.77, 37.56], [-4.01, -7.52, 35.3], [-2.46, -9.76, 35.3], [-0.92, -7.52, 35.3], [-0.91, -9.76, 33.06], [0.6, -16.51, 33.04], [-4.01, -9.76, 33.07], [-4.04, -7.55, 30.77], [-2.45, -9.75, 30.87], [-0.93, -7.5, 30.75], [-1.02, -9.59, 28.49], [0.7, -16.55, 28.5], [-3.99, -9.85, 28.64], [2.23, -12.01, 48.74], [-2.37, -5.27, 48.76], [-0.8, -3.03, 49.03], [-0.91, -5.27, 46.64], [0.62, -12.01, 46.57], [2.16, -14.26, 46.61], [2.16, -12.01, 44.35], [-2.46, -5.27, 44.35], [-0.92, -3.03, 44.35], [-0.92, -5.27, 42.09], [0.62, -12.01, 42.09], [2.17, -14.26, 42.09], [2.16, -12.01, 39.82], [-2.46, -5.27, 39.82], [-0.92, -3.03, 39.82], [-0.92, -5.27, 37.56], [0.62, -12.01, 37.56], [2.17, -14.26, 37.56], [2.16, -12.01, 35.3], [-2.46, -5.27, 35.3], [-0.92, -3.03, 35.3], [-0.91, -5.27, 33.06], [0.61, -12.01, 33.06], [2.15, -14.27, 33.08], [2.15, -11.98, 30.85], [-2.46, -5.29, 30.89], [-0.95, -3.05, 30.8], [-1.13, -5.24, 28.39], [0.59, -11.77, 28.63], [2.08, -14.15, 28.78], [2.23, -7.52, 48.74], [3.8, -9.77, 48.76], [-0.8, -16.51, 49.03], [5.26, -9.76, 46.64], [0.62, -7.52, 46.57], [2.16, -9.77, 46.61], [2.16, -7.52, 44.35], [3.71, -9.76, 44.35], [-0.92, -16.51, 44.35], [5.25, -9.76, 42.09], [0.62, -7.52, 42.09], [2.17, -9.77, 42.09], [2.16, -7.52, 39.82], [3.71, -9.76, 39.82], [-0.92, -16.51, 39.82], [5.25, -9.76, 37.56], [0.62, -7.52, 37.56], [2.17, -9.77, 37.56], [2.16, -7.52, 35.3], [3.71, -9.76, 35.3], [-0.92, -16.51, 35.3], [5.26, -9.77, 33.06], [0.62, -7.51, 33.02], [2.16, -9.75, 33.06], [2.17, -7.5, 30.71], [3.71, -9.76, 30.84], [-0.92, -16.49, 30.74], [5.32, -9.77, 28.63], [0.66, -7.46, 28.56], [2.29, -9.74, 28.44]], "relaxed_positions_A": [[0.0, -4.94, 6.97], [-0.0, -7.22, 7.64], [-0.01, -1.06, 7.63], [-2.06, -4.08, 7.67], [-2.06, -6.32, 8.38], [0.0, -7.66, 9.9], [4.11, -9.98, 10.5], [0.0, -3.89, 10.58], [-2.06, -6.81, 10.73], [-0.0, -0.09, 11.36], [4.11, -10.47, 12.84], [-2.06, -3.76, 13.51], [0.0, -6.68, 13.59], [0.0, -0.61, 13.66], [0.0, -2.89, 14.33], [-2.06, -4.3, 15.83], [-2.06, -6.59, 16.5], [4.11, -9.5, 16.58], [0.0, -3.44, 16.65], [0.0, -5.72, 17.32], [-2.06, -7.13, 18.82], [0.0, -0.42, 19.49], [-2.06, -3.34, 19.57], [0.0, -6.26, 19.64], [0.0, -8.54, 20.32], [0.01, -0.95, 21.85], [0.0, -3.21, 22.51], [-2.09, -6.17, 22.64], [4.08, -9.08, 22.62], [4.08, -11.37, 23.36], [-0.07, -3.66, 24.83], [0.07, -6.09, 25.25], [-1.88, -8.98, 25.65], [4.12, -11.82, 25.68], [-1.71, -5.24, 26.56], [-2.06, -13.93, 6.97], [4.11, -7.22, 7.64], [-2.06, -10.05, 7.63], [2.05, -4.08, 7.67], [2.06, -6.32, 8.38], [4.11, -7.66, 9.9], [-4.12, -9.98, 10.5], [-2.06, -12.88, 10.58], [2.06, -6.81, 10.73], [-2.06, -9.07, 11.36], [-4.11, -10.47, 12.84], [2.06, -3.76, 13.51], [4.11, -6.68, 13.59], [-2.06, -9.6, 13.66], [-2.06, -11.88, 14.33], [2.06, -4.3, 15.83], [2.06, -6.59, 16.5], [-4.11, -9.5, 16.58], [-2.06, -12.42, 16.65], [-2.06, -14.7, 17.32], [2.06, -7.13, 18.82], [-2.06, -9.41, 19.49], [2.06, -3.34, 19.57], [4.11, -6.26, 19.64], [4.11, -8.54, 20.32], [-2.07, -9.95, 21.83], [-2.07, -12.22, 22.51], [2.06, -6.12, 22.38], [-4.11, -9.06, 22.66], [-4.12, -11.31, 23.36], [-2.01, -12.69, 24.83], [4.02, -6.07, 25.34], [2.04, -8.93, 25.2], [-4.11, -11.88, 25.68], [2.02, -5.19, 25.61], [2.06, -13.93, 6.97], [-4.12, -7.22, 7.64], [2.05, -10.05, 7.63], [-0.01, -13.07, 7.67], [-0.0, -15.3, 8.38], [-4.11, -7.66, 9.9], [-0.0, -9.98, 10.5], [2.06, -12.88, 10.58], [-0.0, -15.8, 10.73], [2.06, -9.07, 11.36], [0.0, -10.47, 12.84], [0.0, -12.75, 13.51], [-4.11, -6.68, 13.59], [2.06, -9.6, 13.66], [2.06, -11.88, 14.33], [0.0, -13.29, 15.83], [0.0, -15.57, 16.5], [0.0, -9.5, 16.58], [2.06, -12.42, 16.65], [2.06, -14.7, 17.32], [0.0, -16.12, 18.82], [2.06, -9.41, 19.49], [0.0, -12.33, 19.57], [-4.11, -6.26, 19.64], [-4.11, -8.54, 20.32], [2.07, -10.02, 21.76], [2.08, -12.27, 22.53], [0.03, -15.17, 22.68], [0.03, -9.11, 22.61], [0.04, -11.42, 23.31], [2.1, -12.9, 25.01], [-4.06, -6.06, 25.86], [-0.11, -17.89, 25.84], [0.02, -11.88, 25.63], [-0.29, -14.19, 26.53], [-3.95, -12.02, 48.82], [-2.39, -14.26, 48.84], [-0.81, -12.02, 49.12], [-0.93, -14.26, 46.72], [0.61, -3.03, 46.66], [2.15, -5.28, 46.7], [-4.03, -12.02, 44.43], [-2.48, -14.26, 44.43], [-0.93, -12.02, 44.43], [-0.94, -14.26, 42.17], [0.6, -3.03, 42.17], [2.15, -5.28, 42.17], [-4.03, -12.02, 39.91], [-2.48, -14.26, 39.91], [-0.93, -12.02, 39.91], [-0.94, -14.26, 37.64], [0.6, -3.03, 37.64], [2.15, -5.28, 37.64], [-4.03, -12.02, 35.38], [-2.48, -14.26, 35.38], [-0.93, -12.02, 35.38], [-0.93, -14.27, 33.12], [0.61, -3.04, 33.13], [2.16, -5.29, 33.12], [-4.04, -12.04, 30.86], [-2.46, -14.27, 30.9], [-0.98, -12.02, 30.84], [-0.8, -14.21, 28.49], [0.56, -3.14, 28.68], [2.28, -5.28, 28.52], [-3.95, -7.52, 48.82], [-2.39, -9.77, 48.84], [-0.81, -7.53, 49.12], [-0.93, -9.77, 46.72], [0.61, -16.51, 46.66], [-4.02, -9.77, 46.7], [-4.03, -7.52, 44.43], [-2.48, -9.77, 44.43], [-0.93, -7.52, 44.43], [-0.94, -9.77, 42.17], [0.6, -16.51, 42.17], [-4.02, -9.77, 42.17], [-4.03, -7.52, 39.91], [-2.48, -9.77, 39.91], [-0.93, -7.52, 39.91], [-0.94, -9.77, 37.64], [0.6, -16.51, 37.64], [-4.02, -9.77, 37.64], [-4.03, -7.52, 35.38], [-2.48, -9.77, 35.38], [-0.93, -7.52, 35.38], [-0.92, -9.76, 33.13], [0.6, -16.51, 33.12], [-4.02, -9.77, 33.14], [-4.02, -7.55, 30.88], [-2.43, -9.77, 30.94], [-0.94, -7.51, 30.82], [-1.04, -9.63, 28.55], [0.7, -16.56, 28.68], [-3.98, -9.87, 28.69], [2.22, -12.02, 48.82], [-2.39, -5.28, 48.84], [-0.81, -3.03, 49.12], [-0.93, -5.28, 46.72], [0.61, -12.02, 46.66], [2.15, -14.26, 46.7], [2.14, -12.02, 44.43], [-2.48, -5.28, 44.43], [-0.93, -3.03, 44.43], [-0.94, -5.28, 42.17], [0.6, -12.02, 42.17], [2.15, -14.27, 42.17], [2.14, -12.02, 39.91], [-2.48, -5.28, 39.91], [-0.93, -3.03, 39.91], [-0.94, -5.28, 37.64], [0.6, -12.02, 37.64], [2.15, -14.27, 37.64], [2.14, -12.02, 35.38], [-2.48, -5.28, 35.38], [-0.93, -3.03, 35.38], [-0.91, -5.28, 33.15], [0.59, -12.01, 33.13], [2.14, -14.26, 33.16], [2.15, -11.97, 30.92], [-2.44, -5.28, 30.99], [-0.96, -3.04, 30.86], [-1.13, -5.28, 28.49], [0.58, -11.83, 28.7], [2.09, -14.17, 28.88], [2.22, -7.52, 48.82], [3.78, -9.77, 48.84], [-0.81, -16.51, 49.12], [5.24, -9.77, 46.72], [0.61, -7.52, 46.66], [2.15, -9.77, 46.7], [2.14, -7.52, 44.43], [3.69, -9.77, 44.43], [-0.93, -16.51, 44.43], [5.23, -9.77, 42.17], [0.6, -7.52, 42.17], [2.15, -9.77, 42.17], [2.14, -7.52, 39.91], [3.69, -9.77, 39.91], [-0.93, -16.51, 39.91], [5.23, -9.77, 37.64], [0.6, -7.52, 37.64], [2.15, -9.77, 37.64], [2.14, -7.52, 35.38], [3.69, -9.77, 35.38], [-0.93, -16.51, 35.38], [5.25, -9.77, 33.14], [0.61, -7.52, 33.1], [2.15, -9.76, 33.14], [2.15, -7.54, 30.79], [3.74, -9.76, 30.94], [-0.94, -16.49, 30.83], [5.32, -9.75, 28.69], [0.65, -7.49, 28.64], [2.31, -9.79, 28.55]], "largest_force_eV_per_A": 0.012}, "run_times": ["structure search with the learned potential PET-MAD and D3 (225 atoms): 408 s on 16 vCPUs (AMD EPYC).", "r²SCAN+rVV10 potentials and edges of a bulk crystal in our DFT code, 2 runs (3 to 5 atoms): 6 to 10 s each on 16 vCPUs (AMD EPYC, Intel Xeon).", "HSE06 band edges of a bulk crystal in our DFT code, 2 runs (3 to 5 atoms): 9 to 17 s each on 16 vCPUs (AMD EPYC, Intel Xeon).", "r²SCAN+rVV10 relaxation of a slab in our DFT code, 3 runs (105 to 225 atoms): 107 to 2,709 s each on 16 vCPUs (AMD EPYC).", "r²SCAN+rVV10 single point of a slab in our DFT code, 3 runs (105 to 225 atoms): 58 to 553 s each on 16 vCPUs (AMD EPYC)."]}